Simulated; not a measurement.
{"formula": "Y2MnN3", "space_group": "Immm", "property": "band gap", "method": {"name": "HSE06, without phonons or spin–orbit coupling", "program": "dft", "known_error": "In our tests on 44 magnetic insulators of 3d metals, HSE06 missed the measured gap, mostly an edge of absorption, by 0.7 eV on average, and was usually too wide."}, "notes": ["Whether the gap is direct is judged in the zone of the magnetic cell, which is twice as large as the crystal's primitive cell and folds its bands.", "HSE06 can hold up moments and open a false gap in a compound that is really a metal, as many with one d electron or a mixed valence are.", "The remaining notes are on the crystal's structure and ground state.", "r²SCAN can choose the wrong magnetic order, or give one to a crystal that really has none."], "caution": "The crystal's structure or ground state is in some doubt; see the notes after the results.", "values": {"band_gap_eV": 1.12, "gap_type": "indirect", "least_direct_gap_eV": 1.31}, "structure": {"cell": {"a": 3.322, "b": 3.743, "c": 12.404}, "sites": [["Y", "4i", 0, 0, 0.3484], ["Mn", "2a", 0, 0, 0], ["N", "2d", 0.5, 0, 0.5], ["N", "4i", 0, 0, 0.1618]], "relaxed_in": "r²SCAN", "starting_structure": "a guess, made by putting other elements into another crystal's structure, and relaxing or resizing it with learned potentials"}, "ground_state": {"method": "r²SCAN", "program": "dft", "energy_above_hull_meV_per_atom": 28, "band_gap_eV": 0.18, "magnetic_order": "antiferromagnetic"}, "notes_on_the_results": {"notes": ["The remaining notes are on the crystal's structure and ground state.", "Calculated moments can open a gap as narrow as this crystal's in one that is really a metal, as r²SCAN's do in TaSe₂, though a real gap may also be wider."]}, "run_times": {"this_property": ["HSE06 single point with band energies (12 atoms, 48 k-points, bands at 11 k-points, spin-polarised): 25 s on 16 vCPUs (AMD EPYC)."]}}